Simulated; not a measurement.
{"series": "Adsorption of the hydrides of Ge, As, Se and Br on fluorinated monoclinic HfO₂(001), with 7.6 bridging F per nm²", "what_changes": "the element", "about": "These values are gathered from the members' own records, and the series may have further members that aren't given here. A pair of members is compared in the methods that have both. The methods disagree on it if two put it in opposite orders, each by more than any stated margin, and it's otherwise too close to tell if one is within that margin. Signs are counted likewise. A percentage is null where the mean size is within the margin. Agreement between methods doesn't show that they're right.", "quantities": [{"quantity": "adsorption energy, in eV", "methods_and_checks": ["Plane-wave PAW DFT, with one adsorbate in a periodic slab's cell. A learned potential proposed the poses, r²SCAN+rVV10 relaxed the best, and the other functionals took its lowest structure, which they relaxed again on metals and left as it was elsewhere, so another form may be lower in them. Each value is for the lowest structure found in which the adsorbate stays whole, counted from the clean slab and the free adsorbate, and is negative for binding. A member that reacted in every start, or in effect in its lowest structure, is missing. Reactions weren't searched for and no barrier was calculated, so a member with no remark on a lower product may be only metastable too. Members can also differ in their cell, as each one's coverage shows, and unlike surfaces in their slab's thickness and in how fully they're ended."], "members": [{"member": "GeH4", "note": "0.9 per nm²; H bonded to the surface's Hf at 2.29 Å; counted from a metastable form of the clean slab; its class is unchecked against measurements", "r²SCAN+rVV10": -0.45, "rev-vdW-DF2": -0.35, "RPBE-D3": -0.34, "HSE06-D3": -0.5, "ωB97M-V": -0.46}, {"member": "AsH3", "note": "0.9 per nm²; As bonded to the surface's Hf at 2.94 Å; counted from a metastable form of the clean slab; its class is unchecked against measurements", "r²SCAN+rVV10": -0.74, "rev-vdW-DF2": -0.61, "RPBE-D3": -0.59, "HSE06-D3": -0.83, "ωB97M-V": -0.76}, {"member": "HBr", "note": "0.9 per nm²; Br bonded to the surface's Hf at 3.04 Å; counted from a metastable form of the clean slab; the search also met a lower product of a reaction, at -1.44 eV in r²SCAN+rVV10; its class is unchecked against measurements", "r²SCAN+rVV10": -0.6, "rev-vdW-DF2": -0.49, "RPBE-D3": -0.42, "HSE06-D3": -0.61, "ωB97M-V": -0.61}], "agreement": {"margin": 0.05, "all methods": {"on_each_member's_sign": {"agree": 3, "disagree": 0}, "on_each_pair's_order": {"agree": 3, "disagree": 0}}, "rev-vdW-DF2 against r²SCAN+rVV10": {"on_each_member's_sign": {"agree": 3, "disagree": 0}, "on_each_pair's_order": {"agree": 3, "disagree": 0}, "mean_difference": 0.113, "mean_absolute_difference_as_percent_of_the_mean_size": 19.0, "mean_absolute_difference_in_changes_between_members_as_percent_of_their_mean_size": 10.3}, "RPBE-D3 against r²SCAN+rVV10": {"on_each_member's_sign": {"agree": 3, "disagree": 0}, "on_each_pair's_order": {"agree": 3, "disagree": 0}, "mean_difference": 0.147, "mean_absolute_difference_as_percent_of_the_mean_size": 24.6, "mean_absolute_difference_in_changes_between_members_as_percent_of_their_mean_size": 24.1}, "HSE06-D3 against r²SCAN+rVV10": {"on_each_member's_sign": {"agree": 3, "disagree": 0}, "on_each_pair's_order": {"agree": 3, "disagree": 0}, "mean_difference": -0.05, "mean_absolute_difference_as_percent_of_the_mean_size": 8.4, "mean_absolute_difference_in_changes_between_members_as_percent_of_their_mean_size": 27.6}, "ωB97M-V against r²SCAN+rVV10": {"on_each_member's_sign": {"agree": 3, "disagree": 0}, "on_each_pair's_order": {"agree": 3, "disagree": 0}, "mean_difference": -0.0133, "mean_absolute_difference_as_percent_of_the_mean_size": 2.2, "mean_absolute_difference_in_changes_between_members_as_percent_of_their_mean_size": 3.4}}}]}